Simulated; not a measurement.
{"formula": "LaAgW2O8", "space_group": "C2/m", "property": "orbital make-up of the electronic states", "method": {"name": "r²SCAN, with Löwdin's projections of the states", "program": "our DFT code", "known_error": "In our tests on 61 crystals, our DFT code and VASP agreed within 0.05 eV on a centre and 1 point on a share nine times in ten, but another choice of orbitals often changes a share by 10 to 60% of itself, and typically moves a centre by 0.1 eV, or by 0.3 for an early metal's d and 0.7 for a metal's p."}, "notes": ["Our DFT code projects the states on free atoms' orbitals, made orthogonal by Löwdin's method, and our own script averages over energy, so counts and shares are approximate.", "A shell's centre is the mean energy of the middle 80% of its filled states, over all its element's atoms, and its marks are the means around their 10% and 90% points. Its count includes its share of the bonds, so a formally empty shell has one too.", "What a shell has below the lowest energy that is counted, as in the 2s bands of N, O and F, is left out, so its count can be short.", "Energies are from the valence-band top, and states are counted down to −12 eV. A shell may have gaps between its marks, so its centre is a mean and needn't be a level. Weight in a distant band can pull a mark far out, and the centre too.", "The shares of the highest filled and the lowest empty state are means over any states that are degenerate with them. Those within 0.3 eV can differ, since a flatter band nearby can outweigh that state.", "The rest of the states lies in shells that aren't named, such as most elements' outer s, or in no orbital, as between the atoms. Most metals' empty p shells aren't projected on, so their neighbours' counts and shares take in part of that weight.", "The d shell of La is wide enough to take in part of the neighbours' states, so its weight in the filled states can be too high.", "The f shell of La is empty in the free atom, so its count is mixed in from other states, and its weight in the filled states depends much on the projection.", "r²SCAN puts the empty f levels of La too low, so their share of the lowest empty states can be too high.", "These states are calculated without spin–orbit coupling, which would split W 5d.", "The remaining notes are on the crystal's structure and ground state.", "r²SCAN puts Cu's and Ag's filled d levels too high, so such a compound's gap is typically 0.8 to 1.5 eV too narrow, and can close."], "structure": {"cell": {"a": 10.297, "b": 11.145, "c": 7.402, "beta": 128.67}, "sites": [["Ag", "4i", 0.197, 0, 0.5143], ["La", "4g", 0, 0.1983, 0], ["W", "4h", 0, 0.3389, 0.5], ["W", "4i", 0.2892, 0, 0.0262], ["O", "4i", 0.0609, 0, 0.8595], ["O", "4i", 0.4817, 0, 0.6635], ["O", "8j", 0.0516, 0.2416, 0.3652], ["O", "8j", 0.1799, 0.3765, 0.095], ["O", "8j", 0.2204, 0.3799, 0.756]], "relaxed_in": "r²SCAN", "starting_structure": "a guess, made by putting other elements into another crystal's structure, and relaxing or resizing it with learned potentials"}, "values": {"filled_shells": {"Ag 4d": {"electrons_per_atom": 9.9, "centre_eV": -1.13, "lower_mark_eV": -2.6, "upper_mark_eV": -0.3}, "La 5d": {"electrons_per_atom": 1.0, "centre_eV": -3.56, "lower_mark_eV": -5.5, "upper_mark_eV": -1.5}, "La 4f": {"electrons_per_atom": 0.2, "centre_eV": -2.52, "lower_mark_eV": -4.6, "upper_mark_eV": -0.9}, "W 5d": {"electrons_per_atom": 3.1, "centre_eV": -4.47, "lower_mark_eV": -5.7, "upper_mark_eV": -2.7}, "O 2p": {"electrons_per_atom": 4.8, "centre_eV": -2.78, "lower_mark_eV": -5.2, "upper_mark_eV": -0.9}}, "shares_within_0.3_eV_of_the_valence_band_top_percent": {"Ag 4d": 51, "O 2p": 43, "W 5d": 2, "the rest": 3}, "shares_within_0.3_eV_of_the_conduction_band_bottom_percent": {"W 5d": 51, "O 2p": 15, "La 5d": 4, "La 4f": 2, "the rest": 27}, "shares_of_the_highest_filled_state_percent": {"O 2p": 49, "Ag 4d": 46, "the rest": 4}, "shares_of_the_lowest_empty_state_percent": {"W 5d": 47, "O 2p": 10, "La 4f": 3, "La 5d": 1, "Ag 4d": 1, "the rest": 39}}, "ground_state": {"method": "r²SCAN", "program": "our DFT code", "energy_above_hull_meV_per_atom": 0, "magnetic_order": "none"}, "run_times": {"this_property": ["Our DFT code, r²SCAN single point with density of states (24 atoms, 80 k-points, 810-point k-mesh for the density of states): 61 s on 16 vCPUs (AMD EPYC)."]}}